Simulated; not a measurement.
{"formula": "SrNi2B2", "space_group": "Cmcm", "property": "plasma frequency and Fermi velocity", "method": {"name": "r²SCAN", "program": "The DFT code and BoltzTraP2 26.3.1", "known_error": "In our tests on 28 metals, its plasma frequencies missed the measured ones by 13% in the median and were mostly too high, most of all in the magnets Fe and FeSn, at 1.7 and 2.6 times the measured."}, "notes": ["BoltzTraP2 interpolated the bands from 628 irreducible k-points. The sums over the Fermi surface are at 300 K, without spin–orbit coupling. The plasma frequency is Drude's, unscreened. All electrons are taken to have one mean free path λ, which isn't calculated. Correlations that make electrons heavier are left out."], "values": {"plasma_frequency_eV": 2.21, "rms_fermi_velocity_1e5_m_per_s": 2.91, "resistivity_times_mean_free_path_1e-16_ohm_m2": 31.3, "lowest_plasma_frequency_eV": 0.93, "highest_plasma_frequency_eV": 2.82, "resistivity_times_mean_free_path_along_best_axis_1e-16_ohm_m2": 20.1, "resistivity_times_mean_free_path_along_worst_axis_1e-16_ohm_m2": 124}, "structure": {"cell": {"a": 6.135, "b": 4.742, "c": 10.313}, "sites": [["Sr", "4c", 0, 0.2082, 0.25], ["Ni", "8e", 0.204, 0, 0], ["B", "8f", 0, 0.3243, 0.5234]], "relaxed_in": "r²SCAN", "starting_structure": "a guess, made by putting other elements into another crystal's structure, and relaxing or resizing it with learned potentials"}, "ground_state": {"method": "r²SCAN", "program": "dft", "energy_above_hull_meV_per_atom": 0, "magnetic_order": "none"}, "notes_on_the_results": {"notes": ["The plasma frequency is 2.82 eV along b, 2.42 along a and 0.93 along c, with a root mean square of 2.21.", "The resistivity times λ is 20.1 × 10⁻¹⁶ Ω m² along b, 26.3 along a and 124 along c, with a harmonic mean of 31.3."]}, "run_times": {"this_property": ["r²SCAN single point with band energies, 5 runs (10 atoms, 300 k-points): from 7 s (bands at 101 k-points) to 35 s (bands at 628 k-points) on 16 vCPUs, summing to 92 s.", "BoltzTraP2, band interpolation and Boltzmann transport, 3 runs (10 atoms, 4 bands): from 3 s (101 irreducible k-points) to 4 s (628 irreducible k-points) on 4 vCPUs (AMD EPYC), summing to 10 s.", "Together these used 25 vCPU-minutes."]}}